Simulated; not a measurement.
{"formula": "Sr2Zr3O8", "space_group": "C2/m", "property": "phonon spectrum", "method": {"name": "harmonic phonons by finite displacements in r²SCAN", "program": "The DFT code for the forces and phonopy 4.13 for the interpolation, with our own scripts for the force constants and sums", "known_error": "In our tests of r²SCAN on insulators without moments, the highest optical frequency at Γ, without any longitudinal shift, was typically 1.3% from the measured one (91 crystals) and the entropy at 298 K 1.2% (62), with nine in ten within about 6 and 4%, but one soft polar mode was 30% too low."}, "notes": ["The force constants are from frozen waves at 6 distinct wavevectors, on a superlattice that is at least 10 Å across.", "The LO–TO splitting is from Born charges and ε∞ found by perturbation theory with r²SCAN.", "The optical frequencies at Γ are without the shift of the longitudinal modes.", "The sums over the modes are given whether or not the crystal survives to each temperature, and leave out anharmonicity and thermal expansion.", "An instability between the calculated wavevectors could be missed, as could a weak one to a uniform strain.", "The Debye temperature is that of a Debye spectrum with the same mean frequency, and can lie far from the usual one, which rests on the sound waves.", "The dispersion's lines are in the reciprocal axes of the conventional cell, and run from Γ up to the wave that doubles the primitive cell. A point with * is interpolated, which is least sure for the lowest branches, and can make a real mode imaginary. At ζ = 0 the longitudinal modes have their shift for that direction.", "Wavevectors q are in the reciprocal axes of the conventional cell.", "The remaining notes are on the crystal's structure and ground state.", "The gap in r²SCAN is typically 20 to 30% too narrow, by our tests."], "structure": {"cell": {"a": 11.857, "b": 6.581, "c": 5.492, "beta": 110.93}, "sites": [["Sr", "4i", 0.2801, 0, 0.842], ["Zr", "2a", 0, 0, 0], ["Zr", "4h", 0, 0.2631, 0.5], ["O", "4i", 0.0966, 0, 0.4079], ["O", "4i", 0.3972, 0, 0.5465], ["O", "8j", 0.1037, 0.2163, 0.8916]], "relaxed_in": "r²SCAN", "starting_structure": "a guess, made by putting other elements into a structure that a learned potential had relaxed, and scaling its cell"}, "values": {"has_imaginary_modes": false, "highest_frequency_cm-1": 673, "optical_frequencies_at_gamma_cm-1": [106, 128, 131, 138, 145, 145, 156, 172, 193, 209, 218, 253, 253, 281, 289, 291, 306, 326, 350, 355, 362, 412, 413, 422, 434, 439, 454, 467, 484, 514, 514, 539, 545, 622, 635, 646], "highest_longitudinal_frequency_at_gamma_cm-1": 669, "frequencies_at_zone_boundary_cm-1": {"q = (1/2, 1/2, 1/2)": [62, 94, 96, 113, 118, 119, 136, 137, 143, 176, 178, 202, 221, 225, 267, 267, 273, 280, 298, 319, 334, 341, 362, 364, 390, 400, 430, 433, 461, 471, 503, 505, 521, 522, 568, 580, 632, 656, 660], "q = (1, 0, 0)": [65, 66, 103, 109, 117, 123, 132, 148, 149, 152, 189, 194, 194, 217, 233, 251, 274, 289, 298, 315, 326, 341, 355, 378, 410, 412, 422, 430, 435, 468, 490, 496, 500, 530, 552, 626, 643, 644, 649], "q = (1/2, 1/2, 0)": [71, 77, 88, 107, 117, 131, 143, 145, 152, 162, 192, 192, 202, 203, 246, 267, 280, 294, 300, 321, 336, 348, 352, 396, 407, 421, 426, 430, 456, 474, 494, 498, 519, 529, 582, 590, 628, 639, 662], "q = (1, 0, 1/2)": [75, 90, 91, 93, 119, 122, 125, 142, 149, 152, 162, 202, 205, 237, 238, 242, 272, 276, 308, 311, 326, 348, 355, 370, 408, 436, 437, 447, 458, 475, 484, 484, 501, 529, 581, 583, 631, 658, 659], "q = (0, 0, 1/2)": [91, 91, 91, 96, 113, 122, 123, 149, 156, 157, 162, 202, 216, 226, 240, 246, 264, 283, 304, 309, 328, 342, 349, 377, 408, 423, 437, 439, 477, 480, 495, 501, 507, 515, 577, 584, 628, 650, 659]}, "dispersion_cm-1": {"(ζ, 0, 0)": {"ζ = 0": [0, 0, 0, 106, 128, 131, 138, 145, 145, 156, 193, 209, 218, 222, 253, 258, 281, 291, 292, 306, 325, 350, 355, 362, 412, 413, 421, 434, 440, 467, 484, 488, 514, 533, 539, 622, 635, 646, 647], "ζ = 1/2*": [32, 45, 80, 114, 118, 123, 133, 144, 149, 153, 188, 207, 209, 218, 240, 255, 282, 288, 292, 311, 326, 346, 355, 372, 408, 411, 423, 435, 436, 474, 476, 498, 510, 527, 548, 624, 639, 646, 648], "ζ = 1": [65, 66, 103, 109, 117, 123, 132, 148, 149, 152, 189, 194, 194, 217, 233, 251, 274, 289, 298, 315, 326, 341, 355, 378, 410, 412, 422, 430, 435, 468, 490, 496, 500, 530, 552, 626, 643, 644, 649]}, "(0, ζ, 0)": {"ζ = 0": [0, 0, 0, 106, 128, 132, 138, 145, 145, 156, 172, 209, 209, 218, 253, 253, 282, 289, 306, 325, 350, 355, 362, 389, 412, 413, 434, 439, 454, 466, 484, 514, 514, 539, 545, 603, 635, 646, 669], "ζ = 1/2*": [66, 76, 93, 108, 113, 131, 137, 149, 149, 177, 183, 191, 202, 207, 247, 268, 280, 292, 302, 321, 341, 345, 348, 398, 409, 417, 425, 432, 468, 474, 485, 494, 524, 526, 584, 586, 628, 641, 665], "ζ = 1": [65, 66, 103, 109, 117, 123, 132, 148, 149, 152, 189, 194, 194, 217, 233, 251, 274, 289, 298, 315, 326, 341, 355, 378, 410, 412, 422, 430, 435, 468, 490, 496, 500, 530, 552, 626, 643, 644, 649]}, "(0, 0, ζ)": {"ζ = 0": [0, 0, 0, 106, 128, 131, 138, 145, 145, 156, 174, 193, 209, 218, 253, 278, 281, 291, 297, 325, 350, 353, 362, 378, 412, 413, 421, 434, 445, 467, 484, 514, 514, 539, 545, 622, 635, 646, 664], "ζ = 1/4*": [50, 54, 93, 110, 111, 130, 133, 139, 142, 157, 174, 178, 214, 223, 257, 267, 270, 282, 298, 314, 346, 347, 361, 374, 399, 416, 435, 438, 455, 472, 489, 507, 515, 526, 555, 618, 626, 654, 659], "ζ = 1/2": [91, 91, 91, 96, 113, 122, 123, 149, 156, 157, 162, 202, 216, 226, 240, 246, 264, 283, 304, 309, 328, 342, 349, 377, 408, 423, 437, 439, 477, 480, 495, 501, 507, 515, 577, 584, 628, 650, 659]}}, "density_of_states": {"bin_width_cm-1": 40, "percent_of_modes": [0, 3, 9, 11, 6, 6, 6, 9, 8, 4, 8, 6, 7, 4, 3, 4, 5]}, "mean_frequency_cm-1": 329, "mean_frequency_by_element_cm-1": {"Sr": 142, "Zr": 224, "O": 415}, "debye_temperature_of_the_mean_frequency_K": 631, "widest_gap_cm-1": 0, "zero_point_energy_meV_per_atom": 61.2, "vibrational_free_energy_meV_per_atom": {"50 K": 61, "100 K": 59, "200 K": 50, "298 K": 32, "600 K": -59, "1000 K": -236}, "vibrational_entropy_J_per_K_mol_atoms": {"50 K": 1.4, "100 K": 5.2, "200 K": 13.6, "298 K": 20.7, "600 K": 36.0, "1000 K": 48.3}, "isochoric_heat_capacity_J_per_K_mol_atoms": {"50 K": 3.2, "100 K": 8.4, "200 K": 15.9, "298 K": 19.8, "600 K": 23.4, "1000 K": 24.4}, "isochoric_specific_heat_at_298_K_J_per_g_K": 0.445, "mean_on_site_force_constant_N_per_m": {"Sr": 122, "Zr": 367, "O": 182}, "rms_displacement_along_one_axis_at_298_K_Å": {"Sr": 0.081, "Zr": 0.071, "O": 0.084}, "rms_displacement_along_one_axis_at_0_K_Å": {"Sr": 0.039, "Zr": 0.034, "O": 0.056}, "rms_displacement_by_axis_at_298_K_Å": {"Sr": {"a": 0.077, "b": 0.081, "c": 0.087}, "Zr": {"a": 0.079, "b": 0.067, "c": 0.066}, "O": {"a": 0.085, "b": 0.083, "c": 0.084}}}, "ground_state": {"method": "r²SCAN", "program": "dft", "energy_above_hull_meV_per_atom": 62, "magnetic_order": "none"}, "notes_on_the_results": {"notes": ["The zone's boundary is listed only where a wave doubles the cell. The softest mode there has 47% of its kinetic energy on Zr, 33% on Sr and 20% on O.", "The spectrum has no gap wider than 6 cm⁻¹."]}, "run_times": {"this_property": ["r²SCAN single point, 27 runs (13 atoms, 64 k-points): 17 to 24 s each on 4 vCPUs (AMD EPYC), summing to 9.1 min.", "r²SCAN single point, 79 runs (26 atoms, 32 k-points): 11 to 27 s each on 16 vCPUs, summing to 19 min.", "r²SCAN DFPT permittivity and Born charges with their ground state (13 atoms, 48 k-points, further k-points of its own for the field's response): 11 s on 16 vCPUs (AMD EPYC).", "phonopy, phonon spectrum and thermal properties from given force constants (13 atoms): 4 s on 4 vCPUs (AMD EPYC).", "phonopy, phonon density of states from given force constants (13 atoms): 3 s on 4 vCPUs (AMD EPYC).", "phonopy, phonon dispersion from given force constants (13 atoms): 1 s on 4 vCPUs (AMD EPYC).", "Together these used 5.7 vCPU-hours."]}}